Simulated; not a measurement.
{"material": "P-62m Pd₂Si(11-21) on P4₂/mnm CoF₂(101)", "family": "metals on semiconductors and insulators", "design": {"substrate": "CoF2", "film": "Pd2Si", "fit": 1}, "method": "One abrupt interface between two stoichiometric slabs in vacuum, at 0 K, with the film strained to the substrate. Indices are on the axes of each space group's standard setting. Each crystal was relaxed beforehand in r²SCAN+rVV10 in VASP. The learned potential PET-MAD ranked its faces and endings, and with D3 chose the arrangement, and but for magnetic metals and some other magnets set the film's thinning and inner displacements and each slab's far face, which DFT holds as they are. r²SCAN+rVV10 in our DFT code (PAW, 480 eV, dipole correction) relaxed up to 6 Å on each side of the interface, and the same atoms of each slab alone, for up to three pairs of endings. The values are those of the pair with the highest work of separation less the cost of its two cuts, which is the potential's less what the bare slabs gain in DFT. Band edges are those of the unstrained bulk crystals in HSE06, plus any spin–orbit shift from r²SCAN in VASP, lined up by the atoms' potentials in each slab's middle, and followed to the interface along any field there.", "check_against_measurements": {"summary": "The barriers were compared with published measurements on 249 pairs, whatever face was measured and with a pair's two barriers related by its measured gap, and were 0.45 eV off for electrons and 0.53 for holes (root mean square), with the largest misses on wide gaps. Their differences between two substrates under one metal beat predicting none, though for electrons only narrowly without the gaps of over 5 eV, but those between two metals on one substrate didn't: they were 0.44 eV off against 0.38, though 70% of those measured at 0.2 eV or more had the right sign. The works were compared with those of 62 pairs, mostly from liquid drops on ceramics or glass and then raised by 28% (the median by which the solid metals' calculated surface energies exceed their liquids' measured surface tensions), and were 0.76 J/m² too high on average, most of all on nitrides, SiC and diamond, and their differences were worse than predicting none (1.04 against 0.54 J/m²). The dipole is unchecked. Where two metals' barriers were calculated to differ by 0.65 eV or more, the measured difference was typically a third of that, so a ranking of metals is the calculation's, and may not hold in real contacts. The 25 electron barriers that were calculated at 0.6 eV or less, with 1.5 eV or more for holes, were 0.5 eV too low on average. About a fifth of the library was added after this comparison: most of its magnets, ordered alloys and semimetals, every crystal of over 24 atoms, and those with Pr, Nd or a noble gas. Eleven electron barriers with those metals, seven of them Cr's, were then 0.77 eV off, or 0.43 without Cr on BN, which was 2.2 eV too low. Three more were stopped unfinished.", "properties": {"electron barrier": {"bar": "missed, with an error in a change of substrate of 0.63 eV, against a bar of 0.40 and 1.31 for predicting no change", "least_change_taken_as_resolved": "0.65 eV"}, "hole barrier": {"bar": "missed, with an error in a change of substrate of 0.80 eV, against a bar of 0.40 and 1.71 for predicting no change", "least_change_taken_as_resolved": "0.8 eV"}}, "failed": {"a barrier's change between two metals on one substrate": "an error of 0.44 eV, against a bar of 0.40 and 0.38 for predicting no change", "work of separation": "an error in a change of 1.04 J/m², against a bar of 0.45 and 0.54 for predicting no change"}}, "known_limit": "Against measurements of liquid metals on crystals with a gap, this method's works of separation did worse than predicting no change. They are those of ideal, clean faces, and can be many times the measured ones, above all on diamond, SiC and nitrides.", "warnings": ["HSE06 can miss a magnet's gap by over 1 eV. It makes those of iron(III)'s and chromium(III)'s oxides too wide, and those of manganese(II)'s compounds too narrow.", "Nothing tests how far the two crystals would react in time, or whether this interface could be grown. Other faces, endings or oxygen contents can give very different values."], "caution": "Some of these results are doubtful; see the notes after them.", "substrate": {"formula": "CoF2", "space_group": "P4_2/mnm", "lattice_lengths_A": [4.632, 4.632, 3.179], "face": "(101)", "cells_in_the_ending": 1, "outer_planes_before_relaxing": "F₂, Co₂ at 0.8 Å, F₂ at 1.6 Å, F₂ at 2.6 Å", "on_the_relaxed_bare_face": "each element's outermost atom lies at a depth of 0.0 Å for F and 0.8 Å for Co", "space_group_note": "The group is that without the spins. The cell was relaxed in a magnetic order of lower symmetry.", "hse06_gap_eV": 4.97, "r2scan_rvv10_gap_without_spin_orbit_coupling_eV": 1.71, "spin_orbit_coupling_included": false, "bare_ionisation_energy_eV": 7.57, "bare_electron_affinity_eV": 2.6}, "film": {"formula": "Pd2Si", "space_group": "P-62m", "lattice_lengths_A": [6.466, 6.466, 3.492], "face": "(11-21)", "cells_in_the_ending": 1, "outer_planes_before_relaxing": "Pd₂Si₂, Pd₃ at 0.6 Å, PdSi at 1.2 Å, Pd₂Si₂ at 2.5 Å", "on_the_relaxed_bare_face": "each element's outermost atom lies at a depth of 0.0 Å for Pd and 0.0 Å for Si", "note": "The lattice lengths are the unstrained crystal's, and the bare levels the strained film's.", "bare_work_function_eV": 5.11}, "fit": "1 cell of Pd₂Si(11-21) on 2 of CoF₂(101), with [2-1-1-3] along [1-1-1], in 52.0 Å² and 129 atoms; the film is strained by +0.3% and −2.7% in the plane and +1.1% along its normal", "values": {"electron_barrier_eV": 2.47, "hole_barrier_eV": 2.5, "work_of_separation_J_per_m2": 0.79, "shortest_distance_across_A": 1.79, "interface_dipole_eV": 0.04}, "standard_errors": {}, "definitions": {"electron_barrier_eV": "The substrate's conduction edge less the Fermi level.", "hole_barrier_eV": "The Fermi level less the substrate's valence edge.", "work_of_separation_J_per_m2": "The energy to part the interface into two relaxed slabs, with the film still strained.", "shortest_distance_across_A": "The shortest distance between an atom of the substrate and one of the film.", "interface_dipole_eV": "How far joining raises the film's levels against the substrate's, from where a common vacuum level puts them."}, "search": ["the learned potential PET-MAD, with D3's dispersion, relaxed 32 placings, and has a work of separation of 0.93 J/m² for this one", "CoF₂ ends, before relaxing and in one cell of its face, in F₂, Co₂ at 0.8 Å, F₂ at 1.6 Å, F₂ at 2.6 Å", "Pd₂Si ends, before relaxing and in one cell of its face, in Pd₂Si₂, Pd₃ at 0.6 Å, PdSi at 1.2 Å, Pd₂Si₂ at 2.5 Å", "the potential has no spin, and was given Zn in place of Co"], "other_endings": [], "bonding": "shortest distance across 1.79 Å (Si–F, the film's atom first); contacts within 1.17 times their covalent radii and 0.7 Å of both atoms' shortest: Si–F 3.8 per nm² at 1.79–1.80 Å, Pd–Co 5.8 per nm² at 2.75–2.93 Å", "magnetism": ["bulk CoF₂ is antiferromagnetic, with 2.7 µB on Co, which came lowest from 7 collinear starts in VASP's r²SCAN before it was relaxed; longer and non-collinear orders weren't tried, and the real crystal's may differ", "in our DFT code's spheres, which differ from VASP's, its magnetic atoms nearest the interface have 2.5 µB on Co, against 2.5 µB on Co at the bare face; inside the slab they have 2.6 µB on Co", "CoF₂'s cells are counted as magnetic ones, and its slab's moments needn't cancel", "with spins started as in the bulk, the joined cell has 0.1 µB, and its parts 0.0"], "moments_of_the_structures_atoms_bohr_magnetons": [-0.0, 0.0, 2.52, -2.52, -0.02, 0.02, -0.03, 0.03, 2.58, -2.58, -0.02, 0.02, -0.02, 0.02, 2.58, -2.58, -0.02, 0.02, -0.02, 0.02, 2.58, -2.58, -0.02, 0.02, -0.02, 0.02, 2.58, -2.58, -0.02, 0.02, -0.02, 0.02, 2.59, -2.59, -0.02, 0.03, -0.03, 0.03, 2.48, -2.48, 0.01, -0.0, -0.0, 0.0, 2.52, -2.52, -0.02, 0.02, -0.03, 0.03, 2.58, -2.58, -0.02, 0.02, -0.02, 0.02, 2.58, -2.58, -0.02, 0.02, -0.02, 0.02, 2.58, -2.58, -0.02, 0.02, -0.02, 0.02, 2.58, -2.58, -0.02, 0.02, -0.02, 0.02, 2.58, -2.59, -0.02, 0.03, -0.02, 0.02, 2.52, -2.49, 0.0, 0.0, 0.0, -0.0, -0.0, 0.0, 0.0, 0.0, 0.0, 0.0, 0.0, -0.0, -0.0, -0.0, -0.0, -0.0, 0.0, 0.0, -0.0, 0.0, -0.0, -0.0, -0.0, 0.0, 0.0, 0.0, -0.0, 0.0, 0.0, -0.0, -0.0, -0.0, -0.01, -0.0, -0.0, -0.0, 0.0, 0.0, 0.0, 0.01, 0.0, 0.03, 0.01, -0.04, -0.04, -0.0, 0.0], "structure": {"cell_A": [[4.632, 5.618, 0.0], [-4.632, 5.618, 0.0], [0.0, 0.0, 43.2]], "symbols": "F F Co Co F F F F Co Co F F F F Co Co F F F F Co Co F F F F Co Co F F F F Co Co F F F F Co Co F F F F Co Co F F F F Co Co F F F F Co Co F F F F Co Co F F F F Co Co F F F F Co Co F F F F Co Co F F Si Pd Pd Pd Pd Pd Pd Si Si Si Pd Pd Pd Pd Pd Pd Si Si Si Pd Pd Pd Pd Pd Pd Si Si Si Pd Pd Pd Pd Pd Pd Si Si Si Pd Pd Pd Pd Pd Pd Si Si", "substrate_atoms": 84, "positions_from_the_learned_potential_A": [[1.4, 3.86, 6.85], [-3.72, 6.67, 6.85], [0.14, 10.72, 7.65], [-2.46, 7.91, 7.65], [-1.41, 6.23, 8.33], [-0.91, 9.04, 8.33], [1.41, 2.14, 9.5], [0.9, 4.95, 9.5], [-0.03, 8.92, 10.21], [-2.28, 6.11, 10.21], [3.22, 4.48, 11.01], [-0.9, 7.29, 11.01], [-3.23, 6.04, 12.04], [0.91, 3.23, 12.04], [0.0, 7.2, 12.84], [2.32, 4.39, 12.84], [-1.41, 8.35, 13.63], [3.72, 5.55, 13.63], [1.41, 4.24, 14.66], [0.91, 1.43, 14.66], [-0.0, 11.01, 15.46], [-2.32, 8.21, 15.46], [-1.41, 6.56, 16.25], [-0.91, 9.36, 16.25], [1.41, 2.44, 17.29], [0.91, 5.25, 17.29], [0.0, 9.22, 18.08], [-2.32, 6.41, 18.08], [3.23, 4.76, 18.88], [-0.91, 7.57, 18.88], [-3.18, 6.31, 19.98], [0.85, 3.53, 19.98], [0.0, 7.47, 20.7], [2.32, 4.63, 20.69], [-1.45, 8.6, 21.54], [-0.76, 5.75, 21.42], [1.62, 4.66, 22.71], [0.8, 1.83, 22.53], [-4.52, 5.71, 23.16], [2.21, 2.88, 23.38], [-1.56, 6.78, 23.83], [-0.63, 9.57, 23.95], [1.4, 9.48, 6.85], [0.91, 6.67, 6.85], [0.14, 5.1, 7.65], [2.17, 7.91, 7.65], [3.23, 6.23, 8.33], [-0.91, 3.42, 8.33], [1.41, 7.75, 9.5], [-3.73, 4.95, 9.5], [-0.03, 3.3, 10.21], [2.35, 6.11, 10.21], [-1.41, 4.48, 11.01], [-0.9, 1.67, 11.01], [1.41, 6.04, 12.04], [0.91, 8.85, 12.04], [-0.0, 1.58, 12.84], [-2.32, 4.39, 12.84], [-1.41, 2.74, 13.63], [-0.91, 5.55, 13.63], [-3.23, 4.24, 14.66], [0.91, 7.05, 14.66], [-0.0, 5.4, 15.46], [2.32, 8.21, 15.46], [3.23, 6.56, 16.25], [-0.91, 3.75, 16.25], [1.41, 8.06, 17.29], [-3.72, 5.25, 17.29], [-0.0, 3.6, 18.08], [2.32, 6.41, 18.08], [-1.41, 4.76, 18.88], [-0.91, 1.95, 18.88], [1.47, 6.33, 19.98], [0.87, 9.13, 19.97], [-0.04, 1.85, 20.65], [-2.24, 4.62, 20.66], [-1.5, 2.94, 21.53], [3.76, 5.78, 21.47], [-3.06, 4.67, 22.56], [0.93, 7.41, 22.67], [0.01, 5.72, 23.3], [-2.33, 3.01, 23.44], [3.46, 6.86, 24.14], [-0.66, 3.99, 23.88], [-2.78, 5.36, 36.31], [4.18, 5.36, 36.35], [1.51, 5.36, 35.83], [-0.95, 6.82, 35.88], [-0.95, 3.9, 35.88], [0.99, 8.82, 35.3], [0.99, 1.9, 35.3], [3.06, 7.26, 35.41], [-1.58, 9.08, 35.41], [-0.12, 5.36, 34.1], [-2.49, 5.36, 33.89], [4.06, 5.36, 33.54], [1.69, 6.85, 33.44], [1.7, 3.86, 33.44], [-0.97, 3.12, 33.11], [-0.97, 7.59, 33.1], [1.11, 1.62, 32.81], [1.11, 9.1, 32.81], [2.33, 5.36, 31.65], [-0.07, 5.35, 31.61], [-2.78, 5.35, 31.15], [-0.51, 1.23, 31.09], [-0.51, 9.49, 31.09], [1.44, 3.16, 30.68], [1.44, 7.55, 30.66], [-1.1, 7.23, 30.51], [-1.11, 3.49, 30.52], [0.17, 10.95, 29.25], [2.43, 5.33, 29.2], [-0.27, 5.42, 28.73], [-2.66, 6.83, 28.74], [-2.62, 3.92, 28.72], [-0.62, 8.71, 28.35], [-0.69, 1.96, 28.41], [1.39, 7.23, 28.06], [1.29, 3.46, 28.1], [-1.9, 5.45, 26.79], [-4.34, 5.53, 26.75], [2.21, 5.07, 26.39], [0.0, 6.76, 26.16], [-0.23, 3.76, 26.28], [1.73, 8.89, 26.04], [-2.56, 7.83, 26.12], [3.35, 7.16, 25.92], [-0.63, 9.16, 25.7]], "relaxed_positions_A": [[1.4, 3.86, 6.85], [-3.72, 6.67, 6.85], [0.14, 10.72, 7.65], [-2.46, 7.91, 7.65], [-1.41, 6.23, 8.33], [-0.91, 9.04, 8.33], [1.41, 2.14, 9.5], [0.9, 4.95, 9.5], [-0.03, 8.92, 10.21], [-2.28, 6.11, 10.21], [3.22, 4.48, 11.01], [-0.9, 7.29, 11.01], [-3.23, 6.04, 12.04], [0.91, 3.23, 12.04], [0.0, 7.2, 12.84], [2.32, 4.39, 12.84], [-1.41, 8.35, 13.63], [3.72, 5.55, 13.63], [1.41, 4.24, 14.66], [0.91, 1.43, 14.66], [0.0, 11.01, 15.46], [-2.32, 8.21, 15.46], [-1.41, 6.56, 16.25], [-0.91, 9.36, 16.25], [1.41, 2.44, 17.29], [0.91, 5.25, 17.29], [0.0, 9.22, 18.08], [-2.32, 6.41, 18.08], [3.23, 4.76, 18.88], [-0.91, 7.57, 18.88], [-3.2, 6.3, 19.94], [0.89, 3.51, 19.95], [0.01, 7.46, 20.73], [2.35, 4.65, 20.75], [-1.48, 8.55, 21.5], [-0.75, 5.73, 21.43], [1.6, 4.66, 22.71], [0.78, 1.82, 22.57], [-4.42, 5.72, 23.4], [2.21, 2.87, 23.41], [-1.65, 6.69, 23.73], [-0.65, 9.5, 23.91], [1.4, 9.48, 6.85], [0.91, 6.67, 6.85], [0.14, 5.1, 7.65], [2.17, 7.91, 7.65], [3.23, 6.23, 8.33], [-0.91, 3.42, 8.33], [1.41, 7.75, 9.5], [-3.73, 4.95, 9.5], [-0.03, 3.3, 10.21], [2.35, 6.11, 10.21], [-1.41, 4.48, 11.01], [-0.9, 1.67, 11.01], [1.41, 6.04, 12.04], [0.91, 8.85, 12.04], [0.0, 1.58, 12.84], [-2.32, 4.39, 12.84], [-1.41, 2.74, 13.63], [-0.91, 5.55, 13.63], [-3.23, 4.24, 14.66], [0.91, 7.05, 14.66], [0.0, 5.4, 15.46], [2.32, 8.21, 15.46], [3.23, 6.56, 16.25], [-0.91, 3.75, 16.25], [1.41, 8.06, 17.29], [-3.72, 5.25, 17.29], [0.0, 3.6, 18.08], [2.32, 6.41, 18.08], [-1.41, 4.76, 18.88], [-0.91, 1.95, 18.88], [1.48, 6.32, 19.96], [0.88, 9.12, 19.94], [-0.03, 1.83, 20.71], [-2.27, 4.65, 20.7], [-1.5, 2.93, 21.47], [3.83, 5.74, 21.56], [-3.12, 4.58, 22.55], [0.93, 7.38, 22.63], [0.03, 5.73, 23.38], [-2.31, 2.96, 23.4], [3.36, 6.91, 24.11], [-0.69, 3.98, 23.86], [-2.78, 5.36, 36.27], [4.17, 5.36, 36.31], [1.5, 5.37, 35.78], [-0.96, 6.82, 35.84], [-0.95, 3.9, 35.84], [0.98, 8.82, 35.26], [0.98, 1.9, 35.26], [3.05, 7.26, 35.37], [-1.59, 9.08, 35.37], [-0.13, 5.36, 34.06], [-2.49, 5.36, 33.85], [4.05, 5.37, 33.5], [1.68, 6.86, 33.4], [1.69, 3.87, 33.4], [-0.98, 3.13, 33.07], [-0.98, 7.6, 33.06], [1.1, 1.62, 32.77], [1.1, 9.11, 32.77], [2.32, 5.37, 31.61], [-0.08, 5.36, 31.57], [-2.79, 5.36, 31.11], [-0.52, 1.24, 31.05], [-0.52, 9.49, 31.05], [1.4, 3.19, 30.6], [1.42, 7.54, 30.59], [-1.12, 7.24, 30.48], [-1.14, 3.49, 30.54], [0.19, 10.95, 29.21], [2.46, 5.34, 29.15], [-0.24, 5.47, 28.68], [-2.65, 6.82, 28.7], [-2.58, 3.92, 28.69], [-0.56, 8.68, 28.31], [-0.67, 1.96, 28.34], [1.43, 7.22, 27.98], [1.31, 3.48, 28.07], [-1.95, 5.45, 26.74], [-4.38, 5.53, 26.64], [2.15, 5.06, 26.34], [-0.04, 6.73, 26.13], [-0.28, 3.75, 26.26], [1.67, 8.87, 26.05], [-2.62, 7.83, 26.1], [3.3, 7.15, 25.89], [-0.69, 9.14, 25.66]], "largest_force_eV_per_A": 0.051}, "notes_on_the_results": {"warnings": ["CoF₂'s d shells can be filled in several ways of nearly equal energy, and no lower one was sought, in the bulk or in a slab. Its gap and the work are less sure for that."]}, "run_times": ["structure search with the learned potential PET-MAD and D3 (129 atoms): 375 s on 16 vCPUs (AMD EPYC).", "r²SCAN+rVV10 potentials and edges of a bulk crystal in our DFT code (6 atoms): 6 s on 16 vCPUs (AMD EPYC).", "HSE06 band edges of a bulk crystal in our DFT code (6 atoms): 8 s on 16 vCPUs (AMD EPYC).", "r²SCAN+rVV10 relaxation of a slab in our DFT code, 3 runs (45 to 129 atoms): 54 to 1,807 s each on 16 vCPUs (AMD EPYC, Intel Xeon).", "r²SCAN+rVV10 single point of a slab in our DFT code, 2 runs (84 to 129 atoms): 346 to 1,355 s each on 60 vCPUs (Intel Xeon).", "r²SCAN+rVV10 single point of a slab in our DFT code (45 atoms): 152 s on 16 vCPUs (Intel Xeon)."]}